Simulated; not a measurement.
{"film": "amorphous SnO₂", "defect": "an oxygen vacancy", "series": "Oxygen vacancies in amorphous SnO₂, from site to site", "method": "Plane-wave PAW DFT in our DFT code, at the one k-point (¼, ¼, ¼) and at the film's own fixed lattice. r²SCAN found the structures, with the middle of a smooth cutoff at 330 eV in the searches and then at 540 eV. HSE06, DD-PBE0 and HISS are single points at those structures, at 510 eV. DD-PBE0 has 1/ε∞ = 0.259 of exact exchange, by the film's calculated ε∞, and HISS is a double range-separated hybrid. An even number of electrons was relaxed without spin, and then tested for a lower magnetic state in r²SCAN, but in the hybrids only at saddles with a narrow gap. \"HSE06, relaxed\" is no single point, but has each structure converged again in HSE06. At each charge DFT relaxed starting structures about the site, and for a full shell that stayed there a learned potential proposed more. The lowest form at the site was taken, which needn't be the lowest in the cell. Where hops were searched, it then settled, step by step, into any lower minimum that it reaches with its electrons kept, either over less than 0.2 eV or, if that minimum is no hop away, by a way no higher than its lowest hop. Values are for the settled form unless they say otherwise. A vacancy lies at that O site of the perfect film which is left over when all O are matched to those by the least movement, so it can move while trapped electrons stay on some of the same metals. An ionised one often settles at another site, and its main level then includes that move. Annealing, which wasn't done, would let an ionised one find lower sites and the glass close up further about it, and so raise its levels. Where no other start held two electrons, some moved metals or an O by 1 to 3 Å to make room for them, and how fast such a form arises is unknown. A hop moves an O or H by over 1.5 Å to another site, or changes what an H is bonded to. It keeps any trapped electrons at every minimum and saddle on its way, and in r²SCAN has a barrier back of at least 0.15 eV. Its barrier is r²SCAN's highest saddle over the start, with no zero-point energy or correction for images. Where it has several, those within 0.1 eV of that one were tested too, and some lower ones, as where its prefactor is large. Its rate adds the waiting time over any of them that lengthens the wait by a quarter or more in some method. An untested one may still be the slowest. A rate is along that one way, and counts no time in any minimum but the start. A hop's end may fall further. A single hop may be undone, so these aren't the activation energies of diffusion. Climbing-image nudged elastic bands (NEBs) ran towards the likeliest neighbouring minima. A saddle was sought at each hump, and any that converged was relaxed down both sides, until saddles, or NEBs with no hump, joined the two ends, or a few rounds had run. The lowest hops found are given, with each sort of end in turn. Rates are from harmonic transition-state theory with quantum modes and no thermal expansion, times Skodje and Truhlar's tunnelling factor for a parabolic barrier. A prefactor is one saddle's rate divided by exp(−barrier/kT), so it includes the zero-point energy, which the barrier leaves out. Every method's rate has r²SCAN's prefactor, in which any other mode within 15 cm⁻¹ of zero counts as 15. The modes are the whole cell's, at the lower cutoff. Structures and charges are r²SCAN's. A metal counts as bonded to O and to H within 2.6 and 2.35 Å for Sn. A bond to O is broken or made if it passes that by 0.15 Å on both sides. Coordinates are in Å from the O, the vacant site, the H or the middle of two H.", "film's_making": "The film is modelled by 6 cubic and periodic cells of 156 atoms, with no surface and no hydrogen of their own. They're fully oxidised (Sn at +4), so no cation dopes them, and they have no carriers. A learned potential cooled each from a melt, at 30 K/ps from 1,900 to 700 K, at no pressure. r²SCAN relaxed the cells to zero pressure, though a cube keeps a shear stress, mostly of 1 to 2 GPa, and aged them: it put a vacancy (neutral, and +2) or a proton at each O, or a hydride beside each metal atom, relaxed, undid that and relaxed again, and kept forms that were over 0.04 eV lower with no O–O or metal–metal bond. A wider search can still find lower ones. A sputtered or ALD film isn't made so, and its structure may differ.", "known_errors": "A random sample of defects was repeated, across some tens of amorphous oxides of In or Sn with various other cations. At the same structures, 55 r²SCAN barriers differed in VASP by 0.04 eV (root mean square; 5% of their mean). Against the RPA at the same structures, 227 barriers differed by 14% of their mean in r²SCAN, 8% in HSE06, 7% in DD-PBE0 and 18% in HISS (root mean squares). On average r²SCAN's were 7% lower, and HISS's 7% higher. The following tests are of the same methods in amorphous In–Ga–Zn oxides, and not in this film. At 34 sites r²SCAN's search was repeated with twice the effort and another seed. Of their 50 lowest barriers, 37 stayed within 0.05 eV. The rest moved by a median of 24%, and three several-fold, mostly as the defect began in another form. At the full cutoff and with opposite finite differences, 12 hops' r²SCAN prefactors moved by 0.08 of a decade (root mean square; 20%), but the harmonic approximation itself wasn't tested. Converged again in cells eight times as large, in r²SCAN at the lower cutoff, 61 barriers moved by 0.10 eV (root mean square; 12% of their mean), and most where the defect rearranges the film widely. Nine more had saddles whose filled level lay over r²SCAN's conduction edge or within 0.3 eV of it, and at least four of those ionised. Even with their electrons kept at the defect, the nine fell by 25% on average (17% in HSE06 at those structures), and two by over 75%. ", "lab_check": "Nothing that this method gives for defects in this film has been checked against measurements. Against six measured amorphous oxides with Sn or Mg, HSE06's gaps were on average 31% too narrow, and HISS's and DD-PBE0's 12 and 15% off (root mean squares). What follows is of the same method in oxides of In, Ga and Zn alone. We found no measured barrier or rate that is known to be this defect's, so these values are unchecked. Models of films' anneals and transistors' drift that were built on like calculations have missed their tests against measurements.", "cell": {"atoms": "Sn52 O104", "side_Å": 12.63, "film's_density_g/cm³": 6.41}, "site": "cell 2, site 149 (Sn3), an O that was chosen at random, apart from its cell's others", "charges": [{"charge": "+2", "start": {"vacant_O_site_in_the_perfect_film,_which_isn't_the_chosen_one": {"its_metals_(and_how_many_O_each_has)": "Sn at 2.03 Å (6 O), Sn at 2.04 Å (5 O), Sn at 2.27 Å (6 O)", "Bader_charge_e": -1.29, "electron's_potential_energy_over_the_mean_at_O_eV": 0.05}}, "search": "13 relaxations at neighbouring places, 11 NEBs and 11 saddles", "hops": [{"hop": "the vacancy moves", "saddles_on_the_way": 1, "film's_change": {"furthest_move": "O by 2.28 Å", "move_over_0.5_Å": "6 O and 2 Sn", "bonds_broken": "5 Sn–O", "bonds_made": "6 Sn–O"}, "saddle": {"its_unstable_mode_moves_most": "O", "moving_O's_metals": "Sn at 1.93 Å (5 O), Sn at 1.99 Å (6 O)", "atoms_within_3.5_Å_of_the_moving_O_xyz": "O 0.00 0.00 0.00; Sn 1.53 0.83 0.84; Sn -1.63 0.46 -1.04; O -2.03 -1.52 -1.24; O 2.39 -1.05 1.18; O -2.09 2.07 0.10; O 0.86 2.77 0.69; O -0.71 1.37 -2.56; O 0.03 -1.07 2.81; O 0.21 -2.98 0.41; O 2.39 -1.68 -1.84; Sn -1.28 0.32 3.23", "imaginary_wavenumber_cm⁻¹": 68}, "end": {"metals_about_the_emptied_site": "Sn3"}, "end_over_the_start_eV": {"r²SCAN": -0.3, "HSE06": -0.42, "DD-PBE0": -0.43, "HISS": -0.57, "HSE06, relaxed": -0.43}, "barrier_eV": {"r²SCAN": 0.68, "HSE06": 0.47, "DD-PBE0": 0.46, "HISS": 0.27, "HSE06, relaxed": 0.46}, "barrier's_range_across_methods": {"eV": 0.41, "percent_of_their_mean": 88}, "zero-point_change_eV": 0.05, "rates": {"100 °C": {"prefactor_THz": 0.36, "log10_of_the_rate_per_second": {"r²SCAN": 2.4, "HSE06": 5.2, "DD-PBE0": 5.4, "HISS": 7.9, "HSE06, relaxed": 5.3}, "range_in_decades": 5.6}, "250 °C": {"prefactor_THz": 0.5, "log10_of_the_rate_per_second": {"r²SCAN": 5.2, "HSE06": 7.2, "DD-PBE0": 7.3, "HISS": 9.1, "HSE06, relaxed": 7.3}, "range_in_decades": 4.0}, "400 °C": {"prefactor_THz": 0.59, "log10_of_the_rate_per_second": {"r²SCAN": 6.7, "HSE06": 8.3, "DD-PBE0": 8.3, "HISS": 9.8, "HSE06, relaxed": 8.3}, "range_in_decades": 3.1}}}, {"hop": "the vacancy moves", "saddles_on_the_way": 2, "film's_change": {"furthest_move": "O by 2.64 Å", "move_over_0.5_Å": "7 O and 2 Sn", "bonds_broken": "6 Sn–O", "bonds_made": "6 Sn–O"}, "saddle": {"its_unstable_mode_moves_most": "O", "moving_O's_metals": "Sn at 1.94 Å (5 O), Sn at 1.96 Å (5 O)", "atoms_within_3.5_Å_of_the_moving_O_xyz": "O 0.00 0.00 0.00; Sn -1.57 -0.01 1.14; Sn 1.41 -1.35 0.17; O 1.93 -0.40 -1.62; O -0.86 -1.93 1.58; O 0.49 2.06 -1.81; O -1.98 2.02 1.04; O -0.09 1.32 2.85; O 2.05 -1.03 2.17; O 0.99 2.85 1.14; O -2.57 1.40 -1.65; O 0.93 -3.30 0.07", "imaginary_wavenumber_cm⁻¹": 47}, "end": {"metals_about_the_emptied_site": "Sn3"}, "end_over_the_start_eV": {"r²SCAN": 0.09, "HSE06": -0.06, "DD-PBE0": -0.06, "HISS": -0.18, "HSE06, relaxed": -0.08}, "barrier_eV": {"r²SCAN": 0.69, "HSE06": 0.58, "DD-PBE0": 0.58, "HISS": 0.58, "HSE06, relaxed": 0.58}, "barrier's_range_across_methods": {"eV": 0.12, "percent_of_their_mean": 20}, "zero-point_change_eV": 0.01, "rates": {"100 °C": {"prefactor_THz": 6.6, "log10_of_the_rate_per_second": {"r²SCAN": 3.4, "HSE06": 5.0, "DD-PBE0": 4.9, "HISS": 5.0, "HSE06, relaxed": 5.0}, "range_in_decades": 1.6}, "250 °C": {"prefactor_THz": 7.7, "log10_of_the_rate_per_second": {"r²SCAN": 6.2, "HSE06": 7.3, "DD-PBE0": 7.3, "HISS": 7.3, "HSE06, relaxed": 7.3}, "range_in_decades": 1.1}, "400 °C": {"prefactor_THz": 8.3, "log10_of_the_rate_per_second": {"r²SCAN": 7.7, "HSE06": 8.6, "DD-PBE0": 8.5, "HISS": 8.6, "HSE06, relaxed": 8.6}, "range_in_decades": 0.9}}}, {"hop": "the vacancy moves", "saddles_on_the_way": 2, "film's_change": {"furthest_move": "O by 2.69 Å", "move_over_0.5_Å": "4 O and 1 Sn", "bonds_broken": "4 Sn–O", "bonds_made": "5 Sn–O"}, "saddle": {"its_unstable_mode_moves_most": "O", "moving_O's_metals": "Sn at 1.98 Å (5 O), Sn at 2.00 Å (6 O)", "atoms_within_3.5_Å_of_the_moving_O_xyz": "O 0.00 0.00 0.00; Sn -1.50 0.99 -0.84; Sn 1.43 -0.40 -1.33; O 2.41 -0.27 0.67; O -0.61 0.15 -2.44; O -0.33 -0.23 2.61; O -2.31 0.68 1.14; Sn -1.67 -1.39 1.62; O 0.14 2.50 1.31; O 1.08 -2.38 -1.39; Sn 1.66 -0.34 2.58; O -0.82 -3.03 0.86; Sn -1.30 1.76 2.58; O -3.11 -1.53 0.17", "imaginary_wavenumber_cm⁻¹": 84}, "end": {"metals_about_the_emptied_site": "Sn3"}, "end_over_the_start_eV": {"r²SCAN": -0.17, "HSE06": -0.11, "DD-PBE0": -0.11, "HISS": -0.07, "HSE06, relaxed": -0.13}, "barrier_eV": {"r²SCAN": 0.71, "HSE06": 0.82, "DD-PBE0": 0.83, "HISS": 1.0, "HSE06, relaxed": 0.8}, "barrier's_range_across_methods": {"eV": 0.28, "percent_of_their_mean": 34}, "zero-point_change_eV": -0.05, "rates": {"100 °C": {"prefactor_THz": 630.0, "log10_of_the_rate_per_second": {"r²SCAN": 5.2, "HSE06": 3.7, "DD-PBE0": 3.6, "HISS": 1.3, "HSE06, relaxed": 4.0}, "range_in_decades": 3.8}, "250 °C": {"prefactor_THz": 570.0, "log10_of_the_rate_per_second": {"r²SCAN": 7.9, "HSE06": 6.8, "DD-PBE0": 6.8, "HISS": 5.1, "HSE06, relaxed": 7.0}, "range_in_decades": 2.7}, "400 °C": {"prefactor_THz": 550.0, "log10_of_the_rate_per_second": {"r²SCAN": 9.4, "HSE06": 8.6, "DD-PBE0": 8.5, "HISS": 7.3, "HSE06, relaxed": 8.7}, "range_in_decades": 2.1}}}]}, {"charge": "0", "start": {"vacant_O_site_in_the_perfect_film": {"its_metals_(and_how_many_O_each_has)": "Sn at 2.03 Å (6 O), Sn at 2.08 Å (6 O), Sn at 2.11 Å (6 O)", "Bader_charge_e": -1.28, "electron's_potential_energy_over_the_mean_at_O_eV": -0.12}, "trapped_electrons": {"of_the_highest_filled_level": "Sn with 6 O has 21% (and gains 0.70 e)"}}, "search": "20 relaxations at neighbouring places, 10 NEBs and 10 saddles", "ionising": "It can give electrons to the conduction band. In r²SCAN the lowest such way found has its top 0.00 eV over the start. That is only an upper bound, and has no rate, since the band lies well over its true edge at this k-point.", "hops": "None with a converged saddle and its electrons trapped all the way was found within about 3.5 eV, which doesn't show that there is none.", "notes": ["The search went on past any minimum in which its electrons stayed on the same two metals, or in the same lone pair of a Sn, Sb or Ge, and counted that as its own site."]}], "note_on_the_runs": "A run of rough relaxations has up to four, with the time of all and the steps of the longest.", "run_times": ["rough r²SCAN relaxations of a search, in our DFT code, 11 runs (155 atoms): 186 to 1,202 s each on 4 vCPUs (AMD EPYC, Intel Xeon).", "rough r²SCAN bands, with their saddles and descents, in our DFT code, 21 runs (155 atoms): 532 to 4,543 s each on 4 vCPUs (AMD EPYC, Intel Xeon).", "r²SCAN saddle search and single point, in our DFT code, 3 runs (155 atoms): 284 to 564 s each on 8 vCPUs (AMD EPYC, Intel Xeon).", "single points in HSE06, DD-PBE0, HISS, with the search for lower states, in our DFT code, 6 runs (155 atoms): 37 to 55 s each on one H100.", "HSE06 saddle search and single point, in our DFT code, 3 runs (155 atoms): 26 to 85 s each on one H100.", "r²SCAN relaxation and single point, in our DFT code, 4 runs (155 atoms): 150 to 338 s each on 8 vCPUs (AMD EPYC, Intel Xeon).", "HSE06 relaxation and single point, in our DFT code, 3 runs (155 atoms): 20 to 29 s each on one H100.", "the whole cell's rough r²SCAN force constants, by finite differences, in our DFT code, 4 runs (155 atoms): 144 to 167 s each on one H100."]}